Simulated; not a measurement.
{"series": "O replaced by S, on bare α-quartz SiO₂(0001), closed by siloxane bridges", "what_changes": "the coverage", "about": "These values are gathered from the members' own records, and the series may have further members that aren't given here. A pair of members is compared in the methods that have both. The methods disagree on it if two put it in opposite orders, each by more than any stated margin, and it's otherwise too close to tell if one is within that margin. Signs are counted likewise. A percentage is null where the mean size is within the margin. Agreement between methods doesn't show that they're right.", "quantities": [{"quantity": "the mean energy of O(surface) + H₂S(g) → S(surface) + H₂O(g), in eV", "methods_and_checks": ["r²SCAN+rVV10, on the lowest structures that a search on learned potentials and DFT's relaxations found. A mean or a change counts from the starting surface. RPBE, rev-vdW-DF2 and HSE06 are single points on the r²SCAN+rVV10 structures and lattice, and of those only rev-vdW-DF2 has dispersion. The cell keeps the untreated lattice, so a modified layer can be strained. Energies have no zero-point, thermal or spin–orbit terms, and none is a barrier. These values haven't been checked against measurements."], "members": [{"member": "0.7 per nm², or 1/7 for each (1×1) cell of the unreconstructed face", "note": "The added atoms lie on the surface, and break none of its back bonds.", "r²SCAN+rVV10": 1.67, "RPBE": 1.64, "rev-vdW-DF2": 1.56, "HSE06": 1.67}, {"member": "1.4 per nm², or 2/7 for each (1×1) cell of the unreconstructed face", "note": "The added atoms lie on the surface, and break none of its back bonds.", "r²SCAN+rVV10": 1.66, "RPBE": 1.63, "rev-vdW-DF2": 1.55, "HSE06": 1.66}, {"member": "2.8 per nm², or 4/7 for each (1×1) cell of the unreconstructed face", "note": "Back bonds broken in the cell, besides those of the atoms that were exchanged: 0. Added atoms that lie beneath a neighbour: 1. Atoms other than H, N, O, S and halogens that lie over 1.2 Å from the starting places that they best match: 2 Si (up to 1.9 Å; 1 lifted by over 1.5 Å, and at most 1.9).", "r²SCAN+rVV10": 1.46, "RPBE": 1.14, "rev-vdW-DF2": 1.27, "HSE06": 1.37}, {"member": "3.5 per nm², or 5/7 for each (1×1) cell of the unreconstructed face", "note": "Back bonds broken in the cell, besides those of the atoms that were exchanged: 0. Added atoms that lie beneath a neighbour: 0. Added atoms that lie within the surface, under atoms that they aren't bonded to: 2. Atoms other than H, N, O, S and halogens that lie over 1.2 Å from the starting places that they best match: 4 Si (up to 2.3 Å; 2 lifted by over 1.5 Å, and at most 2.2).", "r²SCAN+rVV10": 1.43, "RPBE": 0.95, "rev-vdW-DF2": 1.21, "HSE06": 1.28}, {"member": "4.9 per nm², or 1 for each (1×1) cell of the unreconstructed face", "note": "Back bonds broken in the cell, besides those of the atoms that were exchanged: 0. Added atoms that lie beneath a neighbour: 1. Atoms other than H, N, O, S and halogens that lie over 1.2 Å from the starting places that they best match: 4 Si (up to 2.5 Å; 2 lifted by over 1.5 Å, and at most 2.4).", "r²SCAN+rVV10": 1.35, "RPBE": 1.0, "rev-vdW-DF2": 1.16, "HSE06": 1.25}, {"member": "7.0 per nm², or 10/7 for each (1×1) cell of the unreconstructed face", "note": "Back bonds broken in the cell, besides those of the atoms that were exchanged: 0. Added atoms that lie beneath a neighbour: 3. Atoms other than H, N, O, S and halogens that lie over 1.2 Å from the starting places that they best match: 4 Si (up to 2.8 Å; 2 lifted by over 1.5 Å, and at most 2.8).", "r²SCAN+rVV10": 1.32, "RPBE": 1.06, "rev-vdW-DF2": 1.15, "HSE06": 1.25}], "agreement": {"margin": 0.03, "all methods": {"on_each_member's_sign": {"agree": 6, "disagree": 0}, "on_each_pair's_order": {"agree": 10, "disagree": 2, "too_close_to_tell": 3}}, "RPBE against r²SCAN+rVV10": {"on_each_member's_sign": {"agree": 6, "disagree": 0}, "on_each_pair's_order": {"agree": 10, "disagree": 2, "too_close_to_tell": 3}, "mean_difference": -0.245, "mean_absolute_difference_as_percent_of_the_mean_size": 16.5, "mean_absolute_difference_in_changes_between_members_as_percent_of_their_mean_size": 120.7}, "rev-vdW-DF2 against r²SCAN+rVV10": {"on_each_member's_sign": {"agree": 6, "disagree": 0}, "on_each_pair's_order": {"agree": 12, "disagree": 0, "too_close_to_tell": 3}, "mean_difference": -0.165, "mean_absolute_difference_as_percent_of_the_mean_size": 11.1, "mean_absolute_difference_in_changes_between_members_as_percent_of_their_mean_size": 29.9}, "HSE06 against r²SCAN+rVV10": {"on_each_member's_sign": {"agree": 6, "disagree": 0}, "on_each_pair's_order": {"agree": 10, "disagree": 0, "too_close_to_tell": 5}, "mean_difference": -0.0683, "mean_absolute_difference_as_percent_of_the_mean_size": 4.6, "mean_absolute_difference_in_changes_between_members_as_percent_of_their_mean_size": 39.5}}}, {"quantity": "the rise of the vacuum level over the slab's inside, in eV", "methods_and_checks": [{"for": ["0.7 per nm², or 1/7 for each (1×1) cell of the unreconstructed face", "1.4 per nm², or 2/7 for each (1×1) cell of the unreconstructed face"], "about": "r²SCAN+rVV10, on the lowest structures that a search on learned potentials and DFT's relaxations found. A mean or a change counts from the starting surface. RPBE, rev-vdW-DF2 and HSE06 are single points on the r²SCAN+rVV10 structures and lattice, and of those only rev-vdW-DF2 has dispersion. The cell keeps the untreated lattice, so a modified layer can be strained. Energies have no zero-point, thermal or spin–orbit terms, and none is a barrier. These values haven't been checked against measurements."}, {"for": ["2.8 per nm², or 4/7 for each (1×1) cell of the unreconstructed face", "3.5 per nm², or 5/7 for each (1×1) cell of the unreconstructed face", "4.9 per nm², or 1 for each (1×1) cell of the unreconstructed face", "7.0 per nm², or 10/7 for each (1×1) cell of the unreconstructed face"], "about": "r²SCAN+rVV10, on the lowest structures that a search on learned potentials and DFT's relaxations found. A mean or a change counts from the starting surface. RPBE, rev-vdW-DF2 and HSE06 are single points on the r²SCAN+rVV10 structures and lattice, and of those only rev-vdW-DF2 has dispersion. The cell keeps the untreated lattice, so a modified layer can be strained. Energies have no zero-point, thermal or spin–orbit terms, and none is a barrier. These values haven't been checked against measurements. A rebuilt layer's shift of levels depends on the structure that its search ended in, which all the methods share. In 76 such layers a second search moved it by a mean 22% (0.24 eV) in r²SCAN+rVV10, and by up to 2 eV, with a change of sign. It moved 78 plain overlayers' shifts by a mean 4%, and seven of those by 0.05 to 0.5 eV."}], "members": [{"member": "0.7 per nm², or 1/7 for each (1×1) cell of the unreconstructed face", "r²SCAN+rVV10": -0.02, "RPBE": -0.02, "rev-vdW-DF2": -0.03, "HSE06": -0.03}, {"member": "1.4 per nm², or 2/7 for each (1×1) cell of the unreconstructed face", "r²SCAN+rVV10": -0.04, "RPBE": -0.03, "rev-vdW-DF2": -0.05, "HSE06": -0.06}, {"member": "2.8 per nm², or 4/7 for each (1×1) cell of the unreconstructed face", "r²SCAN+rVV10": -0.1, "RPBE": -0.09, "rev-vdW-DF2": -0.13, "HSE06": -0.13}, {"member": "3.5 per nm², or 5/7 for each (1×1) cell of the unreconstructed face", "r²SCAN+rVV10": -0.02, "RPBE": -0.01, "rev-vdW-DF2": -0.07, "HSE06": -0.06}, {"member": "4.9 per nm², or 1 for each (1×1) cell of the unreconstructed face", "r²SCAN+rVV10": 0.01, "RPBE": 0.03, "rev-vdW-DF2": -0.03, "HSE06": -0.03}, {"member": "7.0 per nm², or 10/7 for each (1×1) cell of the unreconstructed face", "r²SCAN+rVV10": 0.0, "RPBE": 0.03, "rev-vdW-DF2": -0.04, "HSE06": -0.04}], "agreement": {"margin": 0.03, "all methods": {"on_each_member's_sign": {"agree": 1, "disagree": 0, "too_close_to_tell": 5}, "on_each_pair's_order": {"agree": 5, "disagree": 0, "too_close_to_tell": 10}}, "RPBE against r²SCAN+rVV10": {"on_each_member's_sign": {"agree": 1, "disagree": 0, "too_close_to_tell": 5}, "on_each_pair's_order": {"agree": 7, "disagree": 0, "too_close_to_tell": 8}, "mean_difference": 0.0133, "mean_absolute_difference_as_percent_of_the_mean_size": 42.1, "mean_absolute_difference_in_changes_between_members_as_percent_of_their_mean_size": 26.9}, "rev-vdW-DF2 against r²SCAN+rVV10": {"on_each_member's_sign": {"agree": 2, "disagree": 0, "too_close_to_tell": 4}, "on_each_pair's_order": {"agree": 5, "disagree": 0, "too_close_to_tell": 10}, "mean_difference": -0.03, "mean_absolute_difference_as_percent_of_the_mean_size": 94.7, "mean_absolute_difference_in_changes_between_members_as_percent_of_their_mean_size": 44.8}, "HSE06 against r²SCAN+rVV10": {"on_each_member's_sign": {"agree": 2, "disagree": 0, "too_close_to_tell": 4}, "on_each_pair's_order": {"agree": 5, "disagree": 0, "too_close_to_tell": 10}, "mean_difference": -0.03, "mean_absolute_difference_as_percent_of_the_mean_size": 94.7, "mean_absolute_difference_in_changes_between_members_as_percent_of_their_mean_size": 32.8}}}]}